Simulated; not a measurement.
{"formula": "Ba2Ta2TeO10", "space_group": "Pbca", "property": "lattice thermal conductivity", "of": {"temperature_K": 600}, "method": {"name": "the phonons' Boltzmann equation with three-phonon, four-phonon and isotope scattering, and wave-like tunnelling between branches, on forces from r²SCAN", "program": "The DFT code, phono3py 4.13 and FourPhonon 1.3, with our own scripts for the force constants", "known_error": "In our test of r²SCAN near 300 K on 44 crystals that are bonded in three dimensions, it lay typically 13% above single crystals' measured values and 50% above polycrystals', and one in ten was off by a factor of 2."}, "notes": ["The crystal is taken as perfectly ordered, and any mixing of its elements on one kind of site, as in a solid solution, would usually lower the conductivity, and greatly if their masses differ widely.", "The conductivity is a mean over directions, for the perfect lattice as it is at 0 K, whether or not that survives to this temperature.", "The force constants were fitted to the forces in 36 randomly displaced supercells, with Born charges found by perturbation theory with r²SCAN.", "The strongest bonds set the cubic forces' share, which says little of a loosely held atom.", "The carriers' medians are weighted by the heat that each mode carries, and that of the free path needn't be the product of the other two. These medians follow whichever modes still carry the heat, so more scattering can raise them.", "Branches are counted from the lowest at each wavevector.", "The phonons' mesh has 75 wavevectors, and a listed mode's share of the heat is that of all its equivalent wavevectors together. The modes nearest Γ also stand for the longer waves that the mesh misses, so their shares, and those of the lowest frequencies, depend on the mesh.", "Tunnelling between branches is in the conductivity, and is left out of the shares of the heat and of the medians.", "Wavevectors q are in the reciprocal axes of the conventional cell.", "The values leave out spin–orbit coupling.", "The remaining notes are on the crystal's structure and ground state.", "In a wide-gap oxide of Ti, V, Nb, Ta, Mo or W, the gap in r²SCAN is typically 0 to 15% below the measured edge of absorption, by our tests."], "values": {"conductivity_W_per_m_K": 1.4, "conductivity_by_axis_W_per_m_K": {"a": 1.8, "b": 0.98, "c": 1.5}, "isotopically_pure_conductivity_W_per_m_K": 1.4, "conductivity_in_100_nm_grains_W_per_m_K": 1.3, "conductivity_by_axis_within_one_100_nm_grain_W_per_m_K": {"a": 1.6, "b": 0.87, "c": 1.3}, "frequency_below_which_heat_is_carried_in_100_nm_grains_cm-1": {"50%": 48, "90%": 307}, "percent_of_heat_by_the_lowest_three_branches_in_100_nm_grains": 50, "lattice_thermal_diffusivity_mm2_per_s": 0.56, "isochoric_heat_capacity_MJ_per_m3_K": 2.53, "heat_carriers": {"median_free_path_nm": 14, "median_speed_km_per_s": 2.2, "median_lifetime_ps": 6.1, "percent_of_heat_capacity_that_carries_half_the_heat": 0.56}, "frequency_below_which_heat_is_carried_cm-1": {"50%": 43, "90%": 228}, "percent_of_heat_by_frequency_cm-1": {"0 to 100": 82, "100 to 200": 8, "200 to 300": 2, "300 to 400": 2, "400 to 500": 1, "500 to 600": 2, "over 600": 3}, "percent_of_heat_by_branch": {"1": 20, "2": 28, "3": 8, "4": 12, "5": 4, "6": 1, "7 to 180": 27}, "modes_that_carry_the_most_heat": [{"branch": 2, "at": "q = (0, 0, 1/5)", "equivalent_wavevectors": 2, "frequency_cm-1": 21, "speed_km_per_s": 2.9, "lifetime_ps": 34, "percent_of_heat": 5.0}, {"branch": 2, "at": "q = (1/5, 0, 0)", "equivalent_wavevectors": 2, "frequency_cm-1": 29, "speed_km_per_s": 2.9, "lifetime_ps": 19, "percent_of_heat": 4.3}, {"branch": 3, "at": "q = (0, 0, 1/5)", "equivalent_wavevectors": 2, "frequency_cm-1": 31, "speed_km_per_s": 4.3, "lifetime_ps": 11, "percent_of_heat": 3.6}, {"branch": 2, "at": "q = (1/5, 1/3, 0)", "equivalent_wavevectors": 4, "frequency_cm-1": 35, "speed_km_per_s": 2.6, "lifetime_ps": 12, "percent_of_heat": 3.3}, {"branch": 2, "at": "q = (1/5, 1/3, 1/5)", "equivalent_wavevectors": 8, "frequency_cm-1": 38, "speed_km_per_s": 2.4, "lifetime_ps": 7.4, "percent_of_heat": 3.2}, {"branch": 2, "at": "q = (1/5, 0, 1/5)", "equivalent_wavevectors": 4, "frequency_cm-1": 33, "speed_km_per_s": 2.5, "lifetime_ps": 11, "percent_of_heat": 2.9}, {"branch": 4, "at": "q = (0, 1/3, 0)", "equivalent_wavevectors": 2, "frequency_cm-1": 35, "speed_km_per_s": 3.7, "lifetime_ps": 7.6, "percent_of_heat": 2.9}, {"branch": 4, "at": "q = (1/5, 0, 0)", "equivalent_wavevectors": 2, "frequency_cm-1": 48, "speed_km_per_s": 4.1, "lifetime_ps": 6.2, "percent_of_heat": 2.9}], "heat_capacity_weighted_anharmonic_linewidth_percent_of_frequency": 3.9, "cubic_forces_at_classical_thermal_displacements_percent_of_harmonic": 19, "four_phonon_percent_of_heat_carrying_phonons_scattering": 10, "tunnelling_percent_of_conductivity": 33}, "structure": {"cell": {"a": 7.225, "b": 12.56, "c": 9.973}, "sites": [["Ba", "8c", 0.0132, 0.1424, 0.3899], ["Ta", "8c", 0.2031, 0.1042, 0.7546], ["Te", "4a", 0, 0, 0], ["O", "8c", 0.0552, 0.5829, 0.8305], ["O", "8c", 0.081, 0.1376, 0.9318], ["O", "8c", 0.122, 0.5541, 0.3461], ["O", "8c", 0.2199, 0.2421, 0.7045], ["O", "8c", 0.2327, 0.5151, 0.595]], "relaxed_in": "r²SCAN", "starting_structure": "a guess, made by putting other elements into another crystal's structure, and relaxing or resizing it with learned potentials"}, "ground_state": {"method": "r²SCAN", "program": "dft", "energy_above_hull_meV_per_atom": 0, "magnetic_order": "none"}, "notes_on_the_results": {"notes": ["The conductivity would be 8% higher without four-phonon scattering, and unchanged in the relaxation-time approximation.", "Our own correction for the longest sound waves, which phono3py's mesh samples poorly, gives 12% of the conductivity.", "The grains' walls are taken to scatter every phonon. The conductivity in grains includes 0.48 W/(m K) of tunnelling, which was calculated again with the walls' scattering added to the modes' widths. The values by axis within one grain include tunnelling.", "Tunnelling isn't calculated again for the mean values without four-phonon scattering and with one isotope of each element, but is held at 0.48 W/(m K).", "By the fitted force constants, the lowest optical mode at Γ is 41 cm⁻¹, moving the atoms mostly along c, with 37% of its kinetic energy on Ba, 28% on Ta, 18% on Te and 17% on O; and the lowest mode of the waves that double the cell, at q = (0, 1/2, 0), is 28 cm⁻¹, moving the atoms mostly along c, with 37% of its kinetic energy on Ta, 30% on Ba, 17% on O and 15% on Te. Under 40 cm⁻¹ the fit can be off by tens of cm⁻¹, and can hide a weak instability. A mode can be low because its atoms are heavy, so these shares needn't show which atom is held most loosely.", "A separate calculation of its harmonic spectrum, by frozen waves, found no imaginary mode at its own wavevectors."]}, "run_times": {"this_property": ["Drawing of randomly displaced supercells: 6 s on 4 vCPUs (Intel Xeon).", "r²SCAN single point, 40 runs: from 12 s (180 atoms, 1 k-point) to 1.8 min (300 atoms, 2 k-points) on 16 vCPUs, summing to 27 min.", "r²SCAN DFPT permittivity and Born charges with their ground state (60 atoms, 12 k-points, further k-points of its own for the field's response): 78 s on 16 vCPUs (Intel Xeon).", "phono3py and FourPhonon, phonon Boltzmann transport with three-phonon scattering and randomly sampled four-phonon processes, after a fit of force constants to given forces (60 atoms, 75 three-phonon q-points): 15 min on 16 vCPUs (Intel Xeon).", "Together these used 12 vCPU-hours."]}}